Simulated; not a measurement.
{"series": "On a face-centred cubic metal's (111) face with an adatom, a metal atom takes 2 Cl and then 2 CO", "what_changes": "the metal", "about": "These values are gathered from the members' own records, and the series may have further members that aren't given here. A pair of members is compared in the methods that have both. The methods disagree on it if two put it in opposite orders, each by more than any stated margin, and it's otherwise too close to tell if one is within that margin. Signs are counted likewise. A percentage is null where the mean size is within the margin. Agreement between methods doesn't show that they're right.", "quantities": [{"quantity": "the energy to take up the last ligand, in eV", "methods_and_checks": ["A model of a step in thermal atomic layer etching. Materials and reagents are varied systematically, so this pair needn't be a known or workable etch. Each value is the energy of its equation's right side less the left, so a large positive one is a very unfavourable step. What isn't in square brackets is a gas. Each gas is the one written molecule, though some would condense or form dimers, as those of Al and Ga do strongly. Plane-wave PAW DFT, with no zero-point terms. Learned potentials proposed the structures, r²SCAN+rVV10 converged them, and any other method is a single point on those. RPBE has no dispersion term, so can put a state that dispersion binds, as it does a large adsorbed molecule, far too high. This sort of step hasn't been checked against measurements on surfaces."], "members": [{"member": "Ir", "note": "[Ir with 2 Cl and 1 CO] + CO → [Ir with 2 Cl and 2 CO]. No carbonyl was checked against measurements, and these methods may all bind CO far too strongly. The hybrids bind two CO to gaseous CoCl₂, NiCl₂ and CuCl 24 to 59% more weakly than r²SCAN+rVV10 does. By a learned potential, the surface with 2 Cl and 2 CO on its Ir atom is metastable by about 0.5 eV. Its own record lists a doubt.", "r²SCAN+rVV10": -1.91, "rev-vdW-DF2": -1.67}, {"member": "Ni", "note": "One of its states wasn't found as a sound minimum, though it may have one."}, {"member": "Rh", "note": "[Rh with 2 Cl and 1 CO] + CO → [Rh with 2 Cl and 2 CO]. No carbonyl was checked against measurements, and these methods may all bind CO far too strongly. The hybrids bind two CO to gaseous CoCl₂, NiCl₂ and CuCl 24 to 59% more weakly than r²SCAN+rVV10 does. By DFT, the surface with 2 Cl and 1 CO on its Rh atom is metastable by about 0.4 eV. Its own record lists a doubt.", "r²SCAN+rVV10": -2.49, "rev-vdW-DF2": -2.28, "RPBE": -1.69}]}, {"quantity": "the energy for the atom to leave with its ligands, in eV", "methods_and_checks": ["A model of a step in thermal atomic layer etching. Materials and reagents are varied systematically, so this pair needn't be a known or workable etch. Each value is the energy of its equation's right side less the left, so a large positive one is a very unfavourable step. What isn't in square brackets is a gas. Each gas is the one written molecule, though some would condense or form dimers, as those of Al and Ga do strongly. Plane-wave PAW DFT, with no zero-point terms. Learned potentials proposed the structures, r²SCAN+rVV10 converged them, and any other method is a single point on those. RPBE has no dispersion term, so can put a state that dispersion binds, as it does a large adsorbed molecule, far too high. This sort of step hasn't been checked against measurements on surfaces."], "members": [{"member": "Ir", "note": "[Ir with 2 Cl and 2 CO] → [flat surface] + IrCl₂(CO)₂. No carbonyl was checked against measurements, and these methods may all bind CO far too strongly. The hybrids bind two CO to gaseous CoCl₂, NiCl₂ and CuCl 24 to 59% more weakly than r²SCAN+rVV10 does. By a learned potential, the surface with 2 Cl and 2 CO on its Ir atom is metastable by about 0.5 eV. Its own record lists a doubt.", "r²SCAN+rVV10": 4.58, "rev-vdW-DF2": 4.04, "RPBE": 1.98}, {"member": "Ni", "note": "One of its states wasn't found as a sound minimum, though it may have one."}, {"member": "Rh", "note": "[Rh with 2 Cl and 2 CO] → [flat surface] + RhCl₂(CO)₂. No carbonyl was checked against measurements, and these methods may all bind CO far too strongly. The hybrids bind two CO to gaseous CoCl₂, NiCl₂ and CuCl 24 to 59% more weakly than r²SCAN+rVV10 does. Its own record lists a doubt.", "r²SCAN+rVV10": 5.7, "rev-vdW-DF2": 5.04, "RPBE": 3.07}], "agreement": {"margin": 0.03, "all methods but RPBE": {"on_each_member's_sign": {"agree": 2, "disagree": 0}, "on_each_pair's_order": {"agree": 1, "disagree": 0}}, "all methods": {"on_each_member's_sign": {"agree": 2, "disagree": 0}, "on_each_pair's_order": {"agree": 1, "disagree": 0}}, "rev-vdW-DF2 against r²SCAN+rVV10": {"on_each_member's_sign": {"agree": 2, "disagree": 0}, "on_each_pair's_order": {"agree": 1, "disagree": 0}, "mean_difference": -0.6, "mean_absolute_difference_as_percent_of_the_mean_size": 11.7, "mean_absolute_difference_in_changes_between_members_as_percent_of_their_mean_size": 10.7}, "RPBE against r²SCAN+rVV10": {"on_each_member's_sign": {"agree": 2, "disagree": 0}, "on_each_pair's_order": {"agree": 1, "disagree": 0}, "mean_difference": -2.62, "mean_absolute_difference_as_percent_of_the_mean_size": 50.9, "mean_absolute_difference_in_changes_between_members_as_percent_of_their_mean_size": 2.7}}}, {"quantity": "the energy of the whole removal from this site, in eV", "methods_and_checks": ["A model of a step in thermal atomic layer etching. Materials and reagents are varied systematically, so this pair needn't be a known or workable etch. Each value is the energy of its equation's right side less the left, so a large positive one is a very unfavourable step. What isn't in square brackets is a gas. Each gas is the one written molecule, though some would condense or form dimers, as those of Al and Ga do strongly. Plane-wave PAW DFT, with no zero-point terms. Learned potentials proposed the structures, r²SCAN+rVV10 converged them, and any other method is a single point on those. RPBE has no dispersion term, so can put a state that dispersion binds, as it does a large adsorbed molecule, far too high. This sort of step hasn't been checked against measurements on surfaces."], "members": [{"member": "Ir", "note": "[surface] + 2 HCl + 2 CO → [flat surface] + IrCl₂(CO)₂ + H₂. No carbonyl was checked against measurements, and these methods may all bind CO far too strongly. The hybrids bind two CO to gaseous CoCl₂, NiCl₂ and CuCl 24 to 59% more weakly than r²SCAN+rVV10 does. Its own record lists a doubt.", "r²SCAN+rVV10": -2.58, "rev-vdW-DF2": -2.37, "RPBE": -2.34}, {"member": "Ni", "note": "[surface] + 2 HCl + 2 CO → [flat surface] + NiCl₂(CO)₂ + H₂. No carbonyl was checked against measurements, and these methods may all bind CO far too strongly. The hybrids bind two CO to gaseous CoCl₂, NiCl₂ and CuCl 24 to 59% more weakly than r²SCAN+rVV10 does.", "r²SCAN+rVV10": -2.25, "rev-vdW-DF2": -2.01, "RPBE": -1.73}, {"member": "Rh", "note": "[surface] + 2 HCl + 2 CO → [flat surface] + RhCl₂(CO)₂ + H₂. No carbonyl was checked against measurements, and these methods may all bind CO far too strongly. The hybrids bind two CO to gaseous CoCl₂, NiCl₂ and CuCl 24 to 59% more weakly than r²SCAN+rVV10 does. Its own record lists a doubt.", "r²SCAN+rVV10": -2.09, "rev-vdW-DF2": -2.0, "RPBE": -1.78}], "agreement": {"margin": 0.03, "rev-vdW-DF2 against r²SCAN+rVV10": {"on_each_member's_sign": {"agree": 3, "disagree": 0}, "on_each_pair's_order": {"agree": 2, "disagree": 0, "too_close_to_tell": 1}, "mean_difference": 0.18, "mean_absolute_difference_as_percent_of_the_mean_size": 7.8, "mean_absolute_difference_in_changes_between_members_as_percent_of_their_mean_size": 30.6}, "RPBE against r²SCAN+rVV10": {"on_each_member's_sign": {"agree": 3, "disagree": 0}, "on_each_pair's_order": {"agree": 2, "disagree": 1}, "mean_difference": 0.357, "mean_absolute_difference_as_percent_of_the_mean_size": 15.5, "mean_absolute_difference_in_changes_between_members_as_percent_of_their_mean_size": 57.1}}}, {"quantity": "the energy of the whole removal from the bulk crystal, in eV", "methods_and_checks": ["A model of a step in thermal atomic layer etching. Materials and reagents are varied systematically, so this pair needn't be a known or workable etch. Each value is the energy of its equation's right side less the left, so a large positive one is a very unfavourable step. What isn't in square brackets is a gas. Each gas is the one written molecule, though some would condense or form dimers, as those of Al and Ga do strongly. Plane-wave PAW DFT, with no zero-point terms. Learned potentials proposed the structures, r²SCAN+rVV10 converged them, and any other method is a single point on those. RPBE has no dispersion term, so can put a state that dispersion binds, as it does a large adsorbed molecule, far too high. This sort of step hasn't been checked against measurements on surfaces."], "members": [{"member": "Ir", "note": "[Ir's share of the crystal] + 2 HCl + 2 CO → IrCl₂(CO)₂ + H₂. No carbonyl was checked against measurements, and these methods may all bind CO far too strongly. The hybrids bind two CO to gaseous CoCl₂, NiCl₂ and CuCl 24 to 59% more weakly than r²SCAN+rVV10 does. Its own record lists a doubt.", "r²SCAN+rVV10": -0.45, "rev-vdW-DF2": -0.38, "RPBE": -0.55}, {"member": "Ni", "note": "[Ni's share of the crystal] + 2 HCl + 2 CO → NiCl₂(CO)₂ + H₂. No carbonyl was checked against measurements, and these methods may all bind CO far too strongly. The hybrids bind two CO to gaseous CoCl₂, NiCl₂ and CuCl 24 to 59% more weakly than r²SCAN+rVV10 does.", "r²SCAN+rVV10": -0.95, "RPBE": -0.73}, {"member": "Rh", "note": "[Rh's share of the crystal] + 2 HCl + 2 CO → RhCl₂(CO)₂ + H₂. No carbonyl was checked against measurements, and these methods may all bind CO far too strongly. The hybrids bind two CO to gaseous CoCl₂, NiCl₂ and CuCl 24 to 59% more weakly than r²SCAN+rVV10 does. Its own record lists a doubt.", "r²SCAN+rVV10": -0.5, "rev-vdW-DF2": -0.38, "RPBE": -0.49}]}]}